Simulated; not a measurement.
{"formula": "La2RhIrGe2", "space_group": "Pmc2_1", "property": "plasma frequency and Fermi velocity", "method": {"name": "r²SCAN", "program": "The DFT code and BoltzTraP2 26.3.1", "known_error": "In our tests on 28 metals, its plasma frequencies missed the measured ones by 13% in the median and were mostly too high, most of all in the magnets Fe and FeSn, at 1.7 and 2.6 times the measured."}, "notes": ["BoltzTraP2 interpolated the bands from 375 irreducible k-points. The sums over the Fermi surface are at 300 K, without spin–orbit coupling. The plasma frequency is Drude's, unscreened. All electrons are taken to have one mean free path λ, which isn't calculated. Correlations that make electrons heavier are left out."], "values": {"plasma_frequency_eV": 2.93, "rms_fermi_velocity_1e5_m_per_s": 3.72, "resistivity_times_mean_free_path_1e-16_ohm_m2": 23.3, "lowest_plasma_frequency_eV": 2.65, "highest_plasma_frequency_eV": 3.31, "resistivity_times_mean_free_path_along_best_axis_1e-16_ohm_m2": 19.6, "resistivity_times_mean_free_path_along_worst_axis_1e-16_ohm_m2": 26.1}, "structure": {"cell": {"a": 4.58, "b": 7.372, "c": 7.378}, "sites": [["La", "2a", 0, 0.0637, 0], ["La", "2b", 0.5, 0.4429, 0.055], ["Rh", "2a", 0, 0.3404, 0.7173], ["Ir", "2b", 0.5, 0.1583, 0.3343], ["Ge", "2a", 0, 0.3338, 0.3545], ["Ge", "2b", 0.5, 0.1614, 0.7001]], "relaxed_in": "r²SCAN", "starting_structure": "a guess, made by putting other elements into another crystal's structure, and relaxing or resizing it with learned potentials"}, "ground_state": {"method": "r²SCAN", "program": "dft", "energy_above_hull_meV_per_atom": 49, "magnetic_order": "none"}, "notes_on_the_results": {"notes": ["The plasma frequency is 3.31 eV along a, 2.81 along c and 2.65 along b, with a root mean square of 2.93. On their own k-mesh, these sums have 0.49 states per eV and atom at the Fermi level.", "The resistivity times λ is 19.6 × 10⁻¹⁶ Ω m² along a, 25.3 along c and 26.1 along b, with a harmonic mean of 23.3."]}, "run_times": {"this_property": ["r²SCAN single point with band energies, 5 runs (12 atoms, 180 k-points): from 17 s (bands at 63 k-points) to 61 s (bands at 320 k-points) on 16 vCPUs (AMD EPYC), summing to 3.3 min.", "BoltzTraP2, band interpolation and Boltzmann transport, 3 runs (12 atoms, 8 bands): from 3 s (375 irreducible k-points) to 5 s (160 irreducible k-points) on 4 vCPUs (AMD EPYC), summing to 13 s.", "Together these used 53 vCPU-minutes."]}}